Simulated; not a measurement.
{"film": "amorphous Ga–Zn oxide (Ga:Zn = 2:1)", "defect": "one added O", "series": "Added O atoms in amorphous Ga–Zn oxide (Ga:Zn = 2:1), from site to site", "method": "Plane-wave PAW DFT in our DFT code, at the one k-point (¼, ¼, ¼) and at the film's own fixed lattice. r²SCAN found the structures, with the middle of a smooth cutoff at 330 eV in the searches and then at 540 eV. HSE06, DD-PBE0 and HISS are single points at those structures, at 510 eV. DD-PBE0 has 1/ε∞ = 0.313 of exact exchange, by the film's calculated ε∞, and HISS is a double range-separated hybrid. An even number of electrons was relaxed without spin, and then tested for a lower magnetic state in r²SCAN, but in the hybrids only at a peroxide's saddles with a narrow gap. \"HSE06, relaxed\" is no single point, but has each structure converged again in HSE06. At each charge DFT relaxed starting structures about the site. Where a first round of those gave a form of the wanted sort, with an even number of electrons, a learned potential proposed more. The lowest form of that sort was taken, which needn't be the lowest in the cell. Where hops were searched, it then settled, step by step, into any lower minimum that it reaches with its charge kept, either over less than 0.2 eV or, if that minimum is no hop away, by a way no higher than its lowest hop. The film wasn't annealed about it. At −2 the added O is an oxide ion like the rest, and is taken to be the one that is left over when all O are matched to the perfect film's sites by the least movement. At 0 two O are bonded, as a peroxide. The first starts lay within about 3.5 Å of the chosen O, and were followed wherever they relaxed to. The charge −1, which has one hole within 4.2 Å of the added O, was searched from their forms. A single hole counts as trapped if two atoms have at least 0.45 of its spin in r²SCAN, by Hirshfeld's moments. r²SCAN tends to spread a hole, and to distort the film too little about it. It may find none where a hybrid would, and the hybrids' single points may bind one too weakly. That, or a missed form, would make the correlation energy U too low. So a hole was also relaxed in HSE06 directly, with the metals pushed back from one O near the defect, and the spin set there. It began from r²SCAN's lowest minimum, or from the form with no hole, and r²SCAN's starts may include its result. In \"HSE06, relaxed\", levels and comparisons between sites take the lower of the two forms, unless that hole went over 4.2 Å away. Where it's over 0.1 eV the lower, those comparisons leave out the other methods' values that involve this charge, as a film's means always do. They leave out those values in every method where HSE06's hole didn't stay at the defect, and r²SCAN's lies over 0.2 eV above one that spread or went elsewhere. A hop moves the defect by over 1.5 Å, or changes which anions are bonded to each other. It keeps its charge all the way, and in r²SCAN has a barrier back of at least 0.15 eV. Ways on which the charge leaves for a band weren't aimed at, and don't count. An oxide ion often moves by pushing on the next, so any O within 3 Å of it may make that move. But where the spare's own place moves no more than 1.5 Å, it's called a rearrangement, and isn't ranked among the ion's hops. A peroxide's paths were searched without spin, so a lower one on which its two holes part would be missed. A hop's barrier is r²SCAN's highest saddle over the start, with no zero-point energy or correction for images. Where it has several, those within 0.1 eV of that one were tested too, and some lower ones, as where its prefactor is large. So was every saddle at which a peroxide's bond is over 1.6 Å long, or shared with a third O, as the hybrids raise those. Its rate adds the waiting time over any of them that lengthens the wait by a quarter or more in some method. An untested one may still be the slowest. A rate is along that one way, and counts no time in any minimum but the start. A hop's end may fall further. A single hop may be undone, so these aren't the activation energies of diffusion. Climbing-image nudged elastic bands (NEBs) ran towards the likeliest neighbouring minima. A saddle was sought at each hump, and any that converged was relaxed down both sides, until saddles, or NEBs with no hump, joined the two ends, or a few rounds had run. The lowest hops found are given, with each sort of end in turn. Rates are from harmonic transition-state theory with quantum modes and no thermal expansion, times Skodje and Truhlar's tunnelling factor for a parabolic barrier. A prefactor is one saddle's rate divided by exp(−barrier/kT), so it includes the zero-point energy, which the barrier leaves out. Every method's rate has r²SCAN's prefactor, in which any other mode within 15 cm⁻¹ of zero counts as 15. The modes are the whole cell's, at the lower cutoff. Structures and charges are r²SCAN's. A way that was still unjoined after a few rounds of NEBs was dropped, unless those put it under every joined hop, in which case more were run. In, Ga and Zn count as bonded to O, F or N within 2.65, 2.35 and 2.5 Å, and to Cl within 0.35 more. Two anions are bonded within 2.1 Å, or 2.3 with Cl. A metal's count of O leaves out an added O₂. Its bond to O is broken or made if it passes that length by 0.15 Å on both sides.", "film's_making": "The film is modelled by 8 cubic, periodic and stoichiometric cells of 168 atoms, with no surface and no hydrogen of their own. A learned potential cooled each from a melt, at 10 K/ps from 1,900 to 700 K, at no pressure. r²SCAN relaxed the cells to zero pressure, though a cube keeps a shear stress of about 1 GPa, and aged them: it put a vacancy (neutral, and +2) or a proton at each O, or a hydride beside each metal atom, relaxed, undid that and relaxed again, and kept any form that was over 0.04 eV lower with no O–O or metal–metal bond. A wider search can still find lower ones. A sputtered or ALD film isn't made so, and its structure may differ.", "known_errors": "At 14 sites of seven such defects in two compositions, r²SCAN's search was repeated with about twice the starts and paths. Two, of F and Cl in an O's place, found lower starts and hadn't ended. Of the others' 14 lowest barriers, eight stayed within 0.05 eV, and six fell, by 3 to 23%, so a lower hop is often missed. Converged again in cells four times as large, in r²SCAN at the lower cutoff, 13 barriers moved by 0.06 eV (root mean square; 4% of their mean), and one of them by about 20%. Another, which moves 26 atoms, didn't converge there. At the same structures, 94 r²SCAN barriers, none of them O₂'s, differed in VASP by 0.05 eV (root mean square; 4% of their mean), and the oxide ion's by 9%. Against the RPA at the same structures, 131 barriers of F, Cl, N₂ and the oxide ion differed by 8% in r²SCAN, 4% in HSE06, 5% in DD-PBE0 and 14% in HISS (root mean squares, over their mean of 1.3 eV). But 31 of a peroxide were on average 5% under the RPA's in r²SCAN, and 28% over it in HSE06, 33% in DD-PBE0 and 55% in HISS. These defects' prefactors weren't tested, and nor was the harmonic approximation.", "lab_check": "We know of no measured barrier or rate that is surely this defect's, so these values are unchecked.", "cell": {"atoms": "Ga48 Zn24 O96", "side_Å": 12.77, "film's_density_g/cm³": 5.08}, "site": "cell 2, site 149, an O that was chosen at random, apart from its cell's others", "charges": [{"charge": "−2", "start": {"it_is": "an oxide ion", "its_anions": [{"atom": "O", "its_metals_(and_how_many_O_each_has)": "Ga at 1.85 Å (4 O), Ga at 1.90 Å (5 O), Zn at 1.98 Å (5 O)", "Bader_charge_e": -1.31}]}, "other_charges'_lowest_forms,_with_electrons_at_the_conduction_edge": {"0": {"away_Å": 7.3, "over_this_start,_with_that_move_but_no_barrier_eV": {"r²SCAN": 3.23, "HSE06": 3.68, "DD-PBE0": 4.85, "HISS": 4.58, "HSE06, relaxed": 3.72}}, "−1": {"away_Å": 0.4, "over_this_start,_with_that_move_but_no_barrier_eV": {"r²SCAN": 1.63, "HSE06": 2.09, "DD-PBE0": 2.71, "HISS": 2.67, "HSE06, relaxed": 2.11}}}, "search": "22 relaxations at neighbouring places, 21 NEBs and 23 saddles, some of which may be the same", "hops": [{"hop": "the spare oxide ion moves on", "the_spare's_place_moves,_whichever_O_takes_it,_by_Å": 5.47, "saddles_on_the_way": 1, "film's_change": {"furthest_move": "O by 1.78 Å", "move_over_0.5_Å": "4 O, 2 Ga and 1 Zn", "bonds_broken": "5 Ga–O and 1 Zn–O", "bonds_made": "2 Ga–O and 3 Zn–O"}, "saddle": {"its_unstable_mode_moves_most": "Ga", "moving_O's_metals": "Ga at 1.85 Å (4 O), Zn at 2.03 Å (4 O), Ga at 2.35 Å (5 O)", "atoms_within_3.5_Å_of_the_moving_O_xyz": "O 0.00 0.00 0.00; Ga 0.95 -1.24 -0.98; Zn -1.24 -1.26 1.00; Ga -1.89 1.15 -0.80; O -2.55 -0.51 -0.36; O 1.42 -2.34 0.41; O -0.99 1.19 -2.45; O -0.17 -1.77 -2.35; Ga 2.14 -1.19 1.65; Zn 0.09 2.88 0.78; O -1.65 2.63 0.24; O 1.10 2.02 2.14; O 0.91 -0.72 3.00; O 2.47 -0.89 -2.07; O 3.24 0.06 0.95; O -1.52 -3.07 0.03; Ga -1.07 -0.44 -3.28; Ga 2.71 1.81 1.27", "imaginary_wavenumber_cm⁻¹": 85}, "end": {"it_is": "an oxide ion", "its_anions": [{"atom": "O", "its_metals_(and_how_many_O_each_has)": "Ga at 1.89 Å (4 O), Ga at 1.97 Å (5 O), Zn at 2.11 Å (4 O)", "Bader_charge_e": -1.33}]}, "end_over_the_start_eV": {"r²SCAN": 1.15, "HSE06": 1.18, "DD-PBE0": 1.21, "HISS": 1.21, "HSE06, relaxed": 1.17}, "barrier_eV": {"r²SCAN": 1.4, "HSE06": 1.45, "DD-PBE0": 1.5, "HISS": 1.5, "HSE06, relaxed": 1.45}, "barrier's_range_across_methods": {"eV": 0.1, "percent_of_their_mean": 7}, "zero-point_change_eV": -0.04, "rates": {"100 °C": {"prefactor_THz": 190.0, "log10_of_the_rate_per_second": {"r²SCAN": -4.6, "HSE06": -5.3, "DD-PBE0": -6.0, "HISS": -5.9, "HSE06, relaxed": -5.3}, "range_in_decades": 1.4}, "250 °C": {"prefactor_THz": 190.0, "log10_of_the_rate_per_second": {"r²SCAN": 0.8, "HSE06": 0.3, "DD-PBE0": -0.2, "HISS": -0.2, "HSE06, relaxed": 0.3}, "range_in_decades": 1.0}, "400 °C": {"prefactor_THz": 190.0, "log10_of_the_rate_per_second": {"r²SCAN": 3.8, "HSE06": 3.4, "DD-PBE0": 3.1, "HISS": 3.1, "HSE06, relaxed": 3.4}, "range_in_decades": 0.8}}}, {"hop": "the spare oxide ion moves on", "the_spare's_place_moves,_whichever_O_takes_it,_by_Å": 4.26, "saddles_on_the_way": 1, "film's_change": {"furthest_move": "O by 1.91 Å", "move_over_0.5_Å": "6 O, 4 Zn and 1 Ga", "bonds_broken": "3 Ga–O and 5 Zn–O", "bonds_made": "2 Ga–O and 6 Zn–O"}, "saddle": {"its_unstable_mode_moves_most": "O", "moving_O's_metals": "Ga at 1.87 Å (5 O), Ga at 1.93 Å (5 O)", "atoms_within_3.5_Å_of_the_moving_O_xyz": "O 0.00 0.00 0.00; Ga 0.11 -1.54 -1.04; Ga 0.85 -0.88 1.50; O 0.67 -2.48 0.42; Zn 1.93 1.14 -1.42; O 2.25 0.36 1.47; O 1.51 -0.97 -2.20; Ga 1.49 2.04 1.42; O -1.34 -1.54 -2.21; O -0.40 -0.47 2.99; O 1.54 2.68 -0.28; O -0.18 2.26 2.22; Zn -2.90 -1.11 1.36; O -2.18 1.54 -2.11", "imaginary_wavenumber_cm⁻¹": 120}, "end": {"it_is": "an oxide ion", "its_anions": [{"atom": "O", "its_metals_(and_how_many_O_each_has)": "Ga at 1.89 Å (5 O), Zn at 1.96 Å (4 O), Ga at 2.08 Å (5 O)", "Bader_charge_e": -1.32}]}, "end_over_the_start_eV": {"r²SCAN": 0.8, "HSE06": 0.8, "DD-PBE0": 0.76, "HISS": 0.63, "HSE06, relaxed": 0.8}, "barrier_eV": {"r²SCAN": 1.41, "HSE06": 1.47, "DD-PBE0": 1.51, "HISS": 1.54, "HSE06, relaxed": 1.47}, "barrier's_range_across_methods": {"eV": 0.13, "percent_of_their_mean": 9}, "zero-point_change_eV": -0.04, "rates": {"100 °C": {"prefactor_THz": 210.0, "log10_of_the_rate_per_second": {"r²SCAN": -4.8, "HSE06": -5.5, "DD-PBE0": -6.1, "HISS": -6.5, "HSE06, relaxed": -5.5}, "range_in_decades": 1.7}, "250 °C": {"prefactor_THz": 200.0, "log10_of_the_rate_per_second": {"r²SCAN": 0.7, "HSE06": 0.2, "DD-PBE0": -0.2, "HISS": -0.5, "HSE06, relaxed": 0.2}, "range_in_decades": 1.2}, "400 °C": {"prefactor_THz": 200.0, "log10_of_the_rate_per_second": {"r²SCAN": 3.7, "HSE06": 3.3, "DD-PBE0": 3.0, "HISS": 2.8, "HSE06, relaxed": 3.3}, "range_in_decades": 1.0}}}], "barriers_of_the_other_hops_that_were_found,_in_r²SCAN_at_the_lower_cutoff_eV": [1.52, 1.93]}, {"charge": "0", "start": {"it_is": "a peroxide ion", "bonds": ["O–O at 1.459 Å"], "its_anions": [{"atom": "O", "its_metals_(and_how_many_O_each_has)": "Ga at 1.92 Å (5 O), Zn at 1.96 Å (4 O)", "Bader_charge_e": -0.7}, {"atom": "O", "its_metals_(and_how_many_O_each_has)": "Ga at 1.87 Å (4 O)", "Bader_charge_e": -0.68}]}, "other_charges'_lowest_forms,_with_electrons_at_the_conduction_edge": {"−1": {"away_Å": 7.5, "over_this_start,_with_that_move_but_no_barrier_eV": {"r²SCAN": -1.6, "HSE06": -1.59, "DD-PBE0": -2.14, "HISS": -1.91, "HSE06, relaxed": -1.61}}, "−2": {"away_Å": 7.3, "over_this_start,_with_that_move_but_no_barrier_eV": {"r²SCAN": -3.23, "HSE06": -3.68, "DD-PBE0": -4.85, "HISS": -4.58, "HSE06, relaxed": -3.72}}}, "search": "36 relaxations at neighbouring places, 22 NEBs and 22 saddles, some of which may be the same", "hops": [{"hop": "the O–O bond passes to another pair of O", "saddles_on_the_way": 1, "film's_change": {"furthest_move": "O by 2.80 Å", "move_over_0.5_Å": "3 O and 2 Zn", "bonds_broken": "1 Ga–O and 2 Zn–O", "bonds_made": "3 Ga–O and 3 Zn–O"}, "saddle": {"its_unstable_mode_moves_most": "O", "bonds": ["O–O at 1.924 Å", "O–O at 1.977 Å"], "its_anions": [{"atom": "O", "its_metals_(and_how_many_O_each_has)": "Ga at 1.90 Å (4 O), Ga at 1.95 Å (5 O), Zn at 2.04 Å (4 O)", "Bader_charge_e": -1.07}, {"atom": "O", "its_metals_(and_how_many_O_each_has)": "Ga at 1.85 Å (4 O), Zn at 1.95 Å (4 O), Zn at 2.34 Å (5 O)", "Bader_charge_e": -1.09}, {"atom": "O", "its_metals_(and_how_many_O_each_has)": "Zn at 1.99 Å (5 O)", "Bader_charge_e": -0.58}], "moving_O's_metals": "Zn at 1.99 Å (5 O)", "atoms_within_3.5_Å_of_the_moving_O_xyz": "O 0.00 0.00 0.00; O 0.29 0.44 1.85; O -0.47 -0.55 -1.84; Zn 0.72 -1.84 -0.29; Ga -0.22 1.21 -2.37; O 0.17 -2.32 1.53; Zn -2.29 -1.06 -1.38; Ga 2.17 0.65 1.93; Ga -0.52 -1.10 2.73; O 0.28 2.69 -1.42; O 2.91 1.57 0.51; O 2.81 -1.07 1.56; Zn 1.94 2.70 -0.65; O 2.67 -1.90 -1.10", "imaginary_wavenumber_cm⁻¹": 346}, "end": {"it_is": "a peroxide ion", "bonds": ["O–O at 1.499 Å"], "its_anions": [{"atom": "O", "its_metals_(and_how_many_O_each_has)": "Zn at 2.09 Å (4 O), Ga at 2.09 Å (5 O)", "Bader_charge_e": -0.76}, {"atom": "O", "its_metals_(and_how_many_O_each_has)": "Ga at 1.91 Å (4 O), Zn at 2.08 Å (4 O)", "Bader_charge_e": -0.69}]}, "end_over_the_start_eV": {"r²SCAN": -0.18, "HSE06": -0.1, "DD-PBE0": -0.11, "HISS": -0.08, "HSE06, relaxed": -0.1}, "barrier_eV": {"r²SCAN": 1.11, "HSE06": 1.45, "DD-PBE0": 1.56, "HISS": 1.75, "HSE06, relaxed": 1.45}, "barrier's_range_across_methods": {"eV": 0.64, "percent_of_their_mean": 44}, "zero-point_change_eV": -0.06, "rates": {"100 °C": {"prefactor_THz": 40.0, "log10_of_the_rate_per_second": {"r²SCAN": -1.4, "HSE06": -6.0, "DD-PBE0": -7.5, "HISS": -10.0, "HSE06, relaxed": -6.0}, "range_in_decades": 8.7}, "250 °C": {"prefactor_THz": 30.0, "log10_of_the_rate_per_second": {"r²SCAN": 2.8, "HSE06": -0.5, "DD-PBE0": -1.6, "HISS": -3.4, "HSE06, relaxed": -0.5}, "range_in_decades": 6.2}, "400 °C": {"prefactor_THz": 26.0, "log10_of_the_rate_per_second": {"r²SCAN": 5.1, "HSE06": 2.5, "DD-PBE0": 1.7, "HISS": 0.3, "HSE06, relaxed": 2.5}, "range_in_decades": 4.8}}}], "barriers_of_the_other_hops_that_were_found,_in_r²SCAN_at_the_lower_cutoff_eV": [1.18, 1.38, 1.49, 1.54, 1.56, 1.65], "notes": ["r²SCAN's search also met a minimum 0.42 eV under the start, with the defect 2.5 Å away and 3 of the atoms moved by over 0.5 Å.", "In r²SCAN, HSE06, DD-PBE0, HISS and relaxed HSE06, another charge's lowest form lies under the top of every hop that was found, so it may sooner change its charge in a film that has free electrons. Doing so in place may take more."]}], "note_on_the_runs": "A run of rough relaxations has up to four, with the time of all and the steps of the longest.", "run_times": ["rough r²SCAN relaxations of a search, in our DFT code, 15 runs (169 atoms): 237 to 1,145 s each on 4 vCPUs (AMD EPYC, AMD EPYC 9755, Intel Xeon).", "rough r²SCAN bands, with their saddles and descents, in our DFT code, 43 runs (169 atoms): 234 to 5,977 s each on 4 vCPUs (AMD EPYC, AMD EPYC 9755, Intel Xeon).", "r²SCAN saddle search and single point, in our DFT code, 3 runs (169 atoms): 419 to 742 s each on 8 vCPUs (AMD EPYC 9755, Intel Xeon).", "single points in HSE06, DD-PBE0, HISS, with the search for lower states, in our DFT code, 6 runs (169 atoms): 36 to 47 s each on one H100.", "HSE06 saddle search and single point, in our DFT code, 3 runs (169 atoms): 26 to 29 s each on one H100.", "r²SCAN relaxation and single point, in our DFT code, 3 runs (169 atoms): 233 to 620 s each on 8 vCPUs (AMD EPYC 9755, Intel Xeon).", "HSE06 relaxation and single point, in our DFT code, 3 runs (169 atoms): 23 to 24 s each on one H100.", "the whole cell's rough r²SCAN force constants, by finite differences, in our DFT code, 5 runs (169 atoms): 154 to 215 s each on one H100."]}